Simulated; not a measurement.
{"material": "Pnma NiGe(101) on Fm-3m Na₂O(111)", "family": "metals on semiconductors and insulators", "design": {"substrate": "Na2O", "film": "NiGe", "fit": 1}, "method": "One abrupt interface between two stoichiometric slabs in vacuum, at 0 K, with the film strained to the substrate. Indices are on the axes of each space group's standard setting. Each crystal was relaxed beforehand in r²SCAN+rVV10 in VASP. The learned potential PET-MAD ranked its faces and endings, and with D3 chose the arrangement, and but for magnetic metals and some other magnets set the film's thinning and inner displacements and each slab's far face, which DFT holds as they are. r²SCAN+rVV10 in our DFT code (PAW, 480 eV, dipole correction) relaxed up to 6 Å on each side of the interface, and the same atoms of each slab alone, for up to three pairs of endings. The values are those of the pair with the highest work of separation less the cost of its two cuts, which is the potential's less what the bare slabs gain in DFT. Band edges are those of the unstrained bulk crystals in HSE06, plus any spin–orbit shift from r²SCAN in VASP, lined up by the atoms' potentials in each slab's middle, and followed to the interface along any field there.", "check_against_measurements": {"summary": "The barriers were compared with published measurements on 249 pairs, whatever face was measured and with a pair's two barriers related by its measured gap, and were 0.45 eV off for electrons and 0.53 for holes (root mean square), with the largest misses on wide gaps. Their differences between two substrates under one metal beat predicting none, though for electrons only narrowly without the gaps of over 5 eV, but those between two metals on one substrate didn't: they were 0.44 eV off against 0.38, though 70% of those measured at 0.2 eV or more had the right sign. The works were compared with those of 62 pairs, mostly from liquid drops on ceramics or glass and then raised by 28% (the median by which the solid metals' calculated surface energies exceed their liquids' measured surface tensions), and were 0.76 J/m² too high on average, most of all on nitrides, SiC and diamond, and their differences were worse than predicting none (1.04 against 0.54 J/m²). The dipole is unchecked. Where two metals' barriers were calculated to differ by 0.65 eV or more, the measured difference was typically a third of that, so a ranking of metals is the calculation's, and may not hold in real contacts. The 25 electron barriers that were calculated at 0.6 eV or less, with 1.5 eV or more for holes, were 0.5 eV too low on average. About a fifth of the library was added after this comparison: most of its magnets, ordered alloys and semimetals, every crystal of over 24 atoms, and those with Pr, Nd or a noble gas. Eleven electron barriers with those metals, seven of them Cr's, were then 0.77 eV off, or 0.43 without Cr on BN, which was 2.2 eV too low. Three more were stopped unfinished.", "properties": {"electron barrier": {"bar": "missed, with an error in a change of substrate of 0.63 eV, against a bar of 0.40 and 1.31 for predicting no change", "least_change_taken_as_resolved": "0.65 eV"}, "hole barrier": {"bar": "missed, with an error in a change of substrate of 0.80 eV, against a bar of 0.40 and 1.71 for predicting no change", "least_change_taken_as_resolved": "0.8 eV"}}, "failed": {"a barrier's change between two metals on one substrate": "an error of 0.44 eV, against a bar of 0.40 and 0.38 for predicting no change", "work of separation": "an error in a change of 1.04 J/m², against a bar of 0.45 and 0.54 for predicting no change"}}, "known_limit": "Against measurements of liquid metals on crystals with a gap, this method's works of separation did worse than predicting no change. They are those of ideal, clean faces, and can be many times the measured ones, above all on diamond, SiC and nitrides. Our DFT code often warns that a k-mesh, which is shifted off Γ, lacks the crystal's symmetry. For 107 bulk crystals with that warning, the HSE06 gaps were within 0.1 eV of VASP's. Its effect on the slabs is untested.", "warnings": ["Nothing tests how far the two crystals would react in time, or whether this interface could be grown. Other faces, endings or oxygen contents can give very different values."], "substrate": {"formula": "Na2O", "space_group": "Fm-3m", "lattice_lengths_A": [5.461, 5.461, 5.461], "face": "(111)", "cells_in_the_ending": 1, "outer_planes_before_relaxing": "Na, O at 0.8 Å, Na at 1.6 Å", "on_the_relaxed_bare_face": "each element's outermost atom lies at a depth of 0.0 Å for Na and 0.8 Å for O", "hse06_gap_eV": 3.59, "r2scan_rvv10_gap_without_spin_orbit_coupling_eV": 2.64, "spin_orbit_coupling_included": false, "bare_ionisation_energy_eV": 3.92, "bare_electron_affinity_eV": 0.33}, "film": {"formula": "NiGe", "space_group": "Pnma", "lattice_lengths_A": [5.315, 3.426, 5.777], "face": "(101)", "cells_in_the_ending": 1, "outer_planes_before_relaxing": "Ge, Ni₂Ge at 0.8 Å, Ni₂Ge at 2.3 Å", "on_the_relaxed_bare_face": "each element's outermost atom lies at a depth of 0.0 Å for Ge and 0.8 Å for Ni", "note": "The lattice lengths are the unstrained crystal's, and the bare levels the strained film's.", "bare_work_function_eV": 4.94}, "fit": "2 cells of NiGe(101) on 4 of Na₂O(111), with [010] along [1-21], in 51.7 Å² and 120 atoms; the film is strained by −1.6% and −2.4% in the plane and +1.6% along its normal", "values": {"electron_barrier_eV": 1.43, "hole_barrier_eV": 2.16, "work_of_separation_J_per_m2": 0.87, "shortest_distance_across_A": 1.86, "interface_dipole_eV": 3.18}, "standard_errors": {}, "definitions": {"electron_barrier_eV": "The substrate's conduction edge less the Fermi level.", "hole_barrier_eV": "The Fermi level less the substrate's valence edge.", "work_of_separation_J_per_m2": "The energy to part the interface into two relaxed slabs, with the film still strained.", "shortest_distance_across_A": "The shortest distance between an atom of the substrate and one of the film.", "interface_dipole_eV": "How far joining raises the film's levels against the substrate's, from where a common vacuum level puts them."}, "search": ["the learned potential PET-MAD, with D3's dispersion, relaxed 32 placings of 2 pairs of endings, and has a work of separation of 1.10 J/m² for this one", "Na₂O ends, before relaxing and in one cell of its face, in Na, O at 0.8 Å, Na at 1.6 Å", "NiGe ends, before relaxing and in one cell of its face, in Ge, Ni₂Ge at 0.8 Å, Ni₂Ge at 2.3 Å"], "other_endings": ["in the same DFT with NiGe ending in Ni₂Ge, Ge at 0.8 Å, Ge at 1.6 Å, Ni₂Ge at 2.4 Å, which ranks 0.12 J/m² behind: electron barrier 1.55 eV, hole barrier 2.04 eV, dipole +2.86 eV and work of separation 0.93 J/m², with a bare work function of 4.74 eV for NiGe and Ge–O nearest across (its joined cell's furthest atom, of Ge, moved 1.16 Å)"], "bonding": "shortest distance across 1.86 Å (Ge–O, the film's atom first); contacts within 1.17 times their covalent radii and 0.7 Å of both atoms' shortest: Ge–O 1.9 per nm² at 1.86 Å, Ge–Na 11.6 per nm² at 2.75–3.32 Å, Ni–Na 5.8 per nm² at 2.86–3.18 Å", "structure": {"cell_A": [[0.0, 6.688, 0.0], [-7.723, 0.0, 0.0], [0.0, 0.0, 44.8]], "symbols": "Na O Na Na O Na Na O Na Na O Na Na O Na Na O Na Na O Na Na O Na Na O Na Na O Na Na O Na Na O Na Na O Na Na O Na Na O Na Na O Na Na O Na Na O Na Na O Na Na O Na Na O Na Na O Na Na O Na Na O Na Ge Ge Ni Ni Ni Ni Ge Ge Ge Ge Ni Ni Ni Ni Ge Ge Ge Ge Ni Ni Ni Ni Ge Ge Ge Ge Ni Ni Ni Ni Ge Ge Ge Ge Ni Ni Ni Ni Ge Ge Ge Ge Ni Ni Ni Ni Ge Ge", "substrate_atoms": 72, "positions_from_the_learned_potential_A": [[-3.86, 6.68, 7.16], [-1.93, 1.11, 7.98], [-3.86, 2.23, 8.79], [-1.93, 1.11, 10.37], [-3.86, 2.23, 11.14], [-3.86, -0.0, 11.93], [-3.86, 2.23, 13.51], [-3.86, -0.0, 14.3], [-1.93, 1.11, 15.09], [-3.86, -0.0, 16.66], [-1.93, 1.11, 17.45], [-3.86, 2.23, 18.24], [-1.97, 1.14, 19.8], [-3.86, 2.25, 20.55], [-3.87, 0.02, 21.39], [-3.85, 2.29, 22.86], [-3.86, 0.07, 23.7], [-2.32, 1.36, 24.94], [-5.79, 3.34, 7.16], [-3.86, 4.46, 7.98], [-5.79, 5.57, 8.79], [-3.86, 4.46, 10.37], [-5.79, 5.57, 11.14], [-5.79, 3.34, 11.93], [-5.79, 5.57, 13.51], [-5.79, 3.34, 14.3], [-3.86, 4.46, 15.09], [-5.79, 3.34, 16.66], [-3.86, 4.46, 17.45], [-5.79, 5.57, 18.24], [-3.87, 4.47, 19.83], [-5.81, 5.59, 20.62], [-5.84, 3.34, 21.37], [-5.71, 5.56, 23.09], [-5.81, 3.33, 23.62], [-3.82, 4.45, 24.71], [-7.72, 6.68, 7.16], [-5.79, 1.11, 7.98], [-7.72, 2.23, 8.79], [-5.79, 1.11, 10.37], [-7.72, 2.23, 11.14], [0.0, 0.0, 11.93], [-7.72, 2.23, 13.51], [0.0, 0.0, 14.3], [-5.79, 1.11, 15.09], [0.0, 0.0, 16.66], [-5.79, 1.11, 17.45], [-7.72, 2.23, 18.24], [-5.76, 1.13, 19.79], [-0.01, 2.18, 20.62], [-7.71, 6.67, 21.18], [-0.05, 2.11, 23.08], [-7.65, 6.61, 24.39], [-5.55, 1.3, 24.67], [-1.93, 3.34, 7.16], [-7.72, 4.46, 7.98], [-1.92, 5.57, 8.79], [-0.0, 4.46, 10.37], [-1.93, 5.57, 11.14], [-1.93, 3.34, 11.93], [-1.93, 5.57, 13.51], [-1.93, 3.34, 14.3], [-0.0, 4.46, 15.09], [-1.93, 3.34, 16.66], [-7.72, 4.46, 17.45], [-1.93, 5.57, 18.24], [-0.01, 4.42, 19.79], [-1.9, 5.6, 20.63], [-1.9, 3.37, 21.38], [-1.99, 5.63, 23.09], [-1.96, 3.35, 23.66], [-0.03, 4.27, 24.49], [-6.5, 4.57, 37.64], [-2.05, 4.57, 37.08], [-0.38, 6.25, 36.85], [-4.33, 4.57, 36.71], [-2.68, 6.25, 35.4], [-6.64, 4.58, 35.28], [-4.98, 6.25, 35.22], [-0.44, 6.25, 34.54], [-2.48, 4.57, 33.72], [-5.64, 4.57, 33.03], [-4.0, 6.25, 32.91], [-0.2, 4.57, 32.86], [-6.24, 6.23, 31.42], [-2.44, 4.58, 31.37], [-0.8, 6.25, 31.22], [-3.96, 6.24, 30.56], [-6.0, 4.6, 29.68], [-1.44, 4.59, 29.06], [-7.55, 6.26, 28.97], [-3.74, 4.58, 28.88], [-1.98, 6.22, 27.46], [-6.08, 4.78, 27.34], [-4.24, 6.24, 27.15], [-7.69, 6.58, 26.25], [-6.5, 1.23, 37.64], [-2.05, 1.23, 37.08], [-0.38, 2.9, 36.85], [-4.33, 1.23, 36.71], [-2.68, 2.9, 35.4], [-6.64, 1.23, 35.28], [-4.98, 2.9, 35.22], [-0.44, 2.9, 34.54], [-2.48, 1.23, 33.72], [-5.64, 1.23, 33.03], [-4.0, 2.9, 32.91], [-0.2, 1.23, 32.86], [-6.24, 2.92, 31.39], [-2.45, 1.23, 31.36], [-0.81, 2.9, 31.26], [-3.96, 2.91, 30.56], [-6.0, 1.21, 29.76], [-1.48, 1.22, 29.02], [-7.53, 2.88, 29.06], [-3.76, 1.23, 28.88], [-2.11, 2.94, 27.57], [-6.0, 1.03, 27.45], [-4.49, 2.91, 27.27], [-7.51, 2.78, 26.78]], "relaxed_positions_A": [[-3.86, 6.68, 7.16], [-1.93, 1.11, 7.98], [-3.86, 2.23, 8.79], [-1.93, 1.11, 10.37], [-3.86, 2.23, 11.14], [-3.86, 0.0, 11.93], [-3.86, 2.23, 13.51], [-3.86, 0.0, 14.3], [-1.93, 1.11, 15.09], [-3.86, 0.0, 16.66], [-1.93, 1.11, 17.45], [-3.86, 2.23, 18.24], [-1.97, 1.13, 19.81], [-3.87, 2.24, 20.55], [-3.87, 0.0, 21.39], [-3.86, 2.28, 22.87], [-3.86, 0.07, 23.68], [-2.32, 1.35, 24.95], [-5.79, 3.34, 7.16], [-3.86, 4.46, 7.98], [-5.79, 5.57, 8.79], [-3.86, 4.46, 10.37], [-5.79, 5.57, 11.14], [-5.79, 3.34, 11.93], [-5.79, 5.57, 13.51], [-5.79, 3.34, 14.3], [-3.86, 4.46, 15.09], [-5.79, 3.34, 16.66], [-3.86, 4.46, 17.45], [-5.79, 5.57, 18.24], [-3.87, 4.46, 19.84], [-5.82, 5.58, 20.62], [-5.84, 3.34, 21.38], [-5.73, 5.55, 23.11], [-5.83, 3.31, 23.62], [-3.82, 4.44, 24.72], [-7.72, 6.68, 7.16], [-5.79, 1.11, 7.98], [-7.72, 2.23, 8.79], [-5.79, 1.11, 10.37], [-7.72, 2.23, 11.14], [0.0, 0.0, 11.93], [-7.72, 2.23, 13.51], [0.0, 0.0, 14.3], [-5.79, 1.11, 15.09], [0.0, 0.0, 16.66], [-5.79, 1.11, 17.45], [-7.72, 2.23, 18.24], [-5.76, 1.13, 19.8], [-0.01, 2.18, 20.61], [-7.72, 6.67, 21.21], [-0.06, 2.12, 23.08], [-7.65, 6.61, 24.47], [-5.55, 1.28, 24.7], [-1.93, 3.34, 7.16], [-7.72, 4.46, 7.98], [-1.92, 5.57, 8.79], [-0.0, 4.46, 10.37], [-1.93, 5.57, 11.14], [-1.93, 3.34, 11.93], [-1.93, 5.57, 13.51], [-1.93, 3.34, 14.3], [0.0, 4.46, 15.09], [-1.93, 3.34, 16.66], [-7.72, 4.46, 17.45], [-1.93, 5.57, 18.24], [-0.01, 4.41, 19.8], [-1.91, 5.59, 20.63], [-1.91, 3.37, 21.39], [-1.99, 5.62, 23.11], [-1.96, 3.34, 23.65], [-0.04, 4.25, 24.53], [-6.47, 4.58, 37.72], [-2.03, 4.58, 37.16], [-0.36, 6.26, 36.93], [-4.31, 4.58, 36.79], [-2.66, 6.26, 35.48], [-6.61, 4.58, 35.36], [-4.96, 6.26, 35.3], [-0.41, 6.26, 34.62], [-2.46, 4.58, 33.79], [-5.62, 4.58, 33.11], [-3.97, 6.25, 32.99], [-0.18, 4.58, 32.94], [-6.23, 6.23, 31.49], [-2.43, 4.6, 31.46], [-0.78, 6.26, 31.29], [-3.95, 6.25, 30.6], [-5.99, 4.61, 29.74], [-1.43, 4.58, 29.1], [-7.56, 6.27, 29.06], [-3.72, 4.54, 28.94], [-1.98, 6.24, 27.55], [-6.07, 4.82, 27.42], [-4.21, 6.24, 27.2], [-7.71, 6.56, 26.33], [-6.47, 1.24, 37.72], [-2.03, 1.24, 37.16], [-0.36, 2.91, 36.93], [-4.31, 1.24, 36.79], [-2.66, 2.91, 35.48], [-6.61, 1.24, 35.36], [-4.96, 2.91, 35.3], [-0.41, 2.91, 34.62], [-2.46, 1.24, 33.79], [-5.62, 1.24, 33.11], [-3.97, 2.91, 32.99], [-0.18, 1.24, 32.94], [-6.24, 2.93, 31.47], [-2.44, 1.22, 31.46], [-0.82, 2.91, 31.33], [-3.95, 2.92, 30.64], [-5.98, 1.21, 29.82], [-1.47, 1.24, 29.08], [-7.52, 2.89, 29.14], [-3.75, 1.29, 28.95], [-2.11, 2.93, 27.61], [-6.0, 1.01, 27.52], [-4.52, 2.92, 27.27], [-7.47, 2.8, 26.85]], "largest_force_eV_per_A": 0.047}, "run_times": ["structure search with the learned potential PET-MAD and D3 (120 atoms): 229 s on 16 vCPUs (AMD EPYC).", "r²SCAN+rVV10 potentials and edges of a bulk crystal in our DFT code (3 atoms): 9 s on 16 vCPUs (AMD EPYC).", "HSE06 band edges of a bulk crystal in our DFT code (3 atoms): 6 s on 16 vCPUs (Intel Xeon).", "r²SCAN+rVV10 relaxation of a slab in our DFT code, 5 runs (48 to 120 atoms): 48 to 388 s each on 16 vCPUs (AMD EPYC).", "r²SCAN+rVV10 single point of a slab in our DFT code, 5 runs (48 to 120 atoms): 43 to 241 s each on 16 vCPUs (AMD EPYC)."]}